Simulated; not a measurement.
{"formula": "Cs2RaZn3F12", "space_group": "R-3m", "property": "plasma frequency and Fermi velocity", "method": {"name": "r²SCAN", "program": "The DFT code and BoltzTraP2 26.3.1", "known_error": "In our tests on 28 metals, its plasma frequencies missed the measured ones by 13% in the median and were mostly too high, most of all in the magnets Fe and FeSn, at 1.7 and 2.6 times the measured."}, "notes": ["BoltzTraP2 interpolated the bands from 580 irreducible k-points. The sums over the Fermi surface are at 300 K, without spin–orbit coupling. The plasma frequency is Drude's, unscreened. All electrons are taken to have one mean free path λ, which isn't calculated. Correlations that make electrons heavier are left out.", "These are the figures of the magnetic order that is given, and can change much with that order.", "The remaining notes are on the crystal's structure and ground state.", "Nearly all the compounds of Ra from which the hull is built are copies of like elements' compounds, so a missing competing phase is likelier than usual.", "Without a U, r²SCAN can turn an insulating oxide or halide with moments into a metal.", "r²SCAN can give a metal moments that are too large, or that the real one lacks, and can choose the wrong order."], "caution": "Some of these results are doubtful; see the notes after them.", "structure": {"cell": {"a": 7.608, "c": 17.886}, "sites": [["Cs", "6c", 0, 0, 0.3933], ["Ra", "3a", 0, 0, 0], ["Zn", "9d", 0.5, 0, 0.5], ["F", "18h", 0.1243, 0.8757, 0.1467], ["F", "18h", 0.1434, 0.8566, 0.7302]], "relaxed_in": "r²SCAN", "starting_structure": "a guess, made by putting other elements into another crystal's structure, with its cell estimated from like compounds, by learned potentials and a fit to DFT's volumes"}, "values": {"plasma_frequency_eV": 0.92, "rms_fermi_velocity_1e5_m_per_s": 1.56, "resistivity_times_mean_free_path_1e-16_ohm_m2": 94.2, "lowest_plasma_frequency_eV": 0.13, "highest_plasma_frequency_eV": 1.13, "resistivity_times_mean_free_path_along_best_axis_1e-16_ohm_m2": 63.4, "resistivity_times_mean_free_path_along_worst_axis_1e-16_ohm_m2": null, "spin_polarisation_of_current_percent": -100}, "ground_state": {"method": "r²SCAN", "program": "dft", "energy_above_hull_meV_per_atom": 11, "magnetic_order": "ferromagnetic", "kind_of_order_is_decided_in_this_method": false}, "notes_on_the_results": {"notes": ["The plasma frequency is 1.13 eV in the ab plane and 0.13 along c, with a root mean square of 0.92.", "The resistivity times λ is 63.4 × 10⁻¹⁶ Ω m² in the ab plane and 3600 along c, with a harmonic mean of 94.2. A product of over 999 isn't given as a value, since it is only rough, and the k-mesh's noise can make it far too low.", "The mean plasma frequency is 0.00 eV for the majority spin and 0.92 eV for the minority spin, which add in squares. In these sums the two spins have 0.00 and 0.22 states per eV and atom. With one relaxation time, the current's spin polarisation is 100%, in favour of the minority spin.", "A plasma frequency under 0.2 eV may be mostly the k-mesh's noise.", "The remaining notes are on the crystal's structure and ground state.", "The magnetic order is undecided, since the lowest states are too close to rank with confidence.", "The ground state's Fermi level lies about 0.3 eV below a gap of about 6.0 eV, with 2 holes between them for every 18 atoms."]}, "run_times": {"this_property": ["r²SCAN single point with band energies, 8 runs (18 atoms, 400 k-points, spin-polarised): from 73 s (bands at 85 k-points) to 3.2 min (bands at 231 k-points) on 16 vCPUs, summing to 17 min.", "BoltzTraP2, band interpolation and Boltzmann transport, 4 runs (18 atoms, 7 bands): from 3 s (231 irreducible k-points) to 5 s (580 irreducible k-points) on 4 vCPUs (AMD EPYC), summing to 16 s.", "Together these used 4.7 vCPU-hours."]}}